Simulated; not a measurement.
{"film": "amorphous In–Ga–Zn oxide (In:Ga:Zn = 2:1:1)", "defect": "one H in an oxygen vacancy", "series": "Single H atoms in oxygen vacancies in amorphous In–Ga–Zn oxide (In:Ga:Zn = 2:1:1), from site to site", "method": "Plane-wave PAW DFT in our DFT code, at the one k-point (¼, ¼, ¼) and at the film's own fixed lattice. r²SCAN found the structures, with the middle of a smooth cutoff at 330 eV in the searches and then at 540 eV. HSE06, DD-PBE0 and HISS are single points at those structures, at 510 eV. DD-PBE0 has 1/ε∞ = 0.267 of exact exchange, by the film's calculated ε∞, and HISS is a double range-separated hybrid. An even number of electrons was relaxed without spin, and then tested for a lower magnetic state in r²SCAN, but in the hybrids only at saddles with a narrow gap. \"HSE06, relaxed\" is no single point, but has each structure converged again in HSE06. At each charge DFT relaxed starting structures about the site, and for a full shell that stayed there a learned potential proposed more. The lowest form at the site was taken, which needn't be the lowest in the cell. Where hops were searched, it then settled, step by step, into any lower minimum that it reaches with its electrons kept, either over less than 0.2 eV or, if that minimum is no hop away, by a way no higher than its lowest hop. Values are for the settled form unless they say otherwise. Only forms with the H on metal were searched, and a hydroxyl beside trapped electrons may lie lower. Further electrons count as the defect's if a metal within 4.2 Å of the H has a good share of them, so their trap may be a new bond beside it. Some starts at −1 moved metals or an O by 1 to 3 Å to make room for one, and how fast such a form arises is unknown. The learned potential followed up only the first round of those starts, and only where that gave a new or lower form. A hop moves an O or H by over 1.5 Å to another site, or changes what an H is bonded to. It keeps any trapped electrons at every minimum and saddle on its way, and in r²SCAN has a barrier back of at least 0.15 eV. Its barrier is r²SCAN's highest saddle over the start, with no zero-point energy or correction for images. Where it has several, those within 0.1 eV of that one were tested too, and some lower ones, as where its prefactor is large. Its rate adds the waiting time over any of them that lengthens the wait by a quarter or more in some method. An untested one may still be the slowest. A rate is along that one way, and counts no time in any minimum but the start. A hop's end may fall further. A single hop may be undone, so these aren't the activation energies of diffusion. Climbing-image nudged elastic bands (NEBs) ran towards the likeliest neighbouring minima. A saddle was sought at each hump, and any that converged was relaxed down both sides, until saddles, or NEBs with no hump, joined the two ends, or a few rounds had run. The lowest hops found are given, with each sort of end in turn. Rates are from harmonic transition-state theory with quantum modes and no thermal expansion, times Skodje and Truhlar's tunnelling factor for a parabolic barrier. A prefactor is one saddle's rate divided by exp(−barrier/kT), so it includes the zero-point energy, which the barrier leaves out. Every method's rate has r²SCAN's prefactor, in which any other mode within 15 cm⁻¹ of zero counts as 15. The modes are the whole cell's, at the lower cutoff. Structures and charges are r²SCAN's. In, Ga and Zn count as bonded to O within 2.65, 2.35 and 2.5 Å, and to H within 2.45, 2.2 and 2.25. A bond to O is broken or made if it passes that by 0.15 Å on both sides. Coordinates are in Å from the O, the vacant site, the H or the middle of two H.", "film's_making": "The film is modelled by 8 cubic, periodic and stoichiometric cells of 171 atoms, with no surface and no hydrogen of their own. A learned potential cooled each from a melt, at 10 K/ps from 1,900 to 700 K, at no pressure. r²SCAN relaxed the cells to zero pressure, though a cube keeps a shear stress of about 1 GPa, and aged them: it put a vacancy (neutral, and +2) or a proton at each O, or a hydride beside each metal atom, relaxed, undid that and relaxed again, and kept any form that was over 0.04 eV lower with no O–O or metal–metal bond. A wider search can still find lower ones. A sputtered or ALD film isn't made so, and its structure may differ.", "known_errors": "At 34 sites r²SCAN's search was repeated with twice the effort and another seed. Of their 50 lowest barriers, 37 stayed within 0.05 eV. The rest moved by a median of 24%, and three several-fold, mostly as the defect began in another form. At the full cutoff and with opposite finite differences, 12 hops' r²SCAN prefactors moved by 0.08 of a decade (root mean square; 20%), but the harmonic approximation itself wasn't tested. Converged again in cells eight times as large, in r²SCAN at the lower cutoff, 61 barriers moved by 0.10 eV (root mean square; 12% of their mean), and most where the defect rearranges the film widely. Nine more had saddles whose filled level lay over r²SCAN's conduction edge or within 0.3 eV of it, and at least four of those ionised. Even with their electrons kept at the defect, the nine fell by 25% on average (17% in HSE06 at those structures), and two by over 75%. At the same structures, 31 r²SCAN barriers differed in VASP by 0.05 eV (root mean square; 6%). Against the RPA at the same structures, 36 barriers of defects with H were on average 12% lower in r²SCAN, and 7 to 8% in HSE06 and DD-PBE0, while HISS's scattered by 12%. For 24 of bare vacancies, the root mean square difference was 5% in HSE06 and DD-PBE0, 10% in r²SCAN and 14% in HISS.", "lab_check": "We found no measured barrier or rate that is known to be this defect's, so these values are unchecked. Models of films' anneals and transistors' drift that were built on like calculations have missed their tests against measurements.", "cell": {"atoms": "In36 Ga18 Zn18 O99", "side_Å": 13.19, "film's_density_g/cm³": 6.1}, "site": "cell 5, site 146 (InGaZn), an O that was chosen at random, apart from its cell's others", "charges": [{"charge": "+1", "start": {"vacant_O_site_in_the_perfect_film": {"its_metals_(and_how_many_O_each_has)": "Ga at 1.79 Å (4 O), Zn at 1.93 Å (5 O), In at 2.08 Å (6 O)", "Bader_charge_e": -1.3, "electron's_potential_energy_over_the_mean_at_O_eV": 0.4}, "hydrogen_is": "H on metal", "hydrogen": [{"nearest_O_Å": 2.585, "its_metals": "Ga at 1.64 Å (3 O), In at 2.08 Å (5 O), Zn at 2.25 Å (4 O)", "Bader_charge_e": -0.47}]}, "search": "36 relaxations at neighbouring places, 28 NEBs and 40 saddles", "hops": [{"hop": "from H on metal to a hydroxyl", "saddles_on_the_way": 1, "H_moves_Å": [2.15], "film's_change": {"furthest_move": "O by 0.43 Å", "bonds_made": "1 In–O"}, "saddle": {"its_unstable_mode_moves_most": "H", "hydrogen": [{"nearest_O_Å": 1.441, "next_O_Å": 2.54, "between_those_O_Å": 2.55, "nearest_O's_metals": "In at 2.11 Å (5 O), In at 2.14 Å (5 O), In at 2.35 Å (5 O)", "its_metals": "Ga at 1.88 Å (3 O), In at 2.20 Å (5 O)", "Bader_charge_e": -0.06}], "atoms_within_3.5_Å_of_the_moving_H_xyz": "H 0.00 0.00 0.00; O -0.29 1.39 0.22; Ga -0.43 -1.82 -0.16; In -0.43 1.08 -1.87; Zn 2.24 -0.54 -0.47; O 1.80 1.30 -1.24; O -2.32 -1.62 -0.19; O -0.08 -2.46 1.54; In -0.83 1.67 2.27; O -2.00 -0.07 2.37; O 0.93 0.63 3.07; In 1.26 -1.38 2.71; O 2.02 -2.58 -0.33; In 1.44 2.98 0.16; O 2.96 -0.35 1.48", "imaginary_wavenumber_cm⁻¹": 1323}, "end": {"hydrogen_is": "a hydroxyl", "hydrogen": [{"nearest_O_Å": 0.97, "next_O_Å": 2.4, "between_those_O_Å": 2.63, "nearest_O's_metals": "In at 2.28 Å (6 O), In at 2.31 Å (5 O), In at 2.34 Å (5 O)", "Bader_charge_e": 0.52}], "trapped_electrons": {"of_the_highest_filled_level": "Ga with 3 O has 20% (and gains 0.70 e), In with 5 O has 13% (and gains 0.43 e)", "closest_of_those_metals": "Ga–In at 2.90 Å, against 3.51 in the perfect film"}}, "end_over_the_start_eV": {"r²SCAN": 0.08, "HSE06": 0.07, "DD-PBE0": 0.09, "HISS": 0.3, "HSE06, relaxed": 0.06}, "barrier_eV": {"r²SCAN": 1.26, "HSE06": 1.34, "DD-PBE0": 1.38, "HISS": 1.63, "HSE06, relaxed": 1.34}, "barrier's_range_across_methods": {"eV": 0.37, "percent_of_their_mean": 26}, "zero-point_change_eV": -0.1, "rates": {"100 °C": {"prefactor_THz": 1600.0, "log10_of_the_rate_per_second": {"r²SCAN": -1.8, "HSE06": -2.9, "DD-PBE0": -3.4, "HISS": -6.8, "HSE06, relaxed": -2.9}, "range_in_decades": 4.9, "H's_rate_over_D's": 4.5}, "250 °C": {"prefactor_THz": 400.0, "log10_of_the_rate_per_second": {"r²SCAN": 2.5, "HSE06": 1.7, "DD-PBE0": 1.3, "HISS": -1.1, "HSE06, relaxed": 1.7}, "range_in_decades": 3.5, "H's_rate_over_D's": 2.3}, "400 °C": {"prefactor_THz": 240.0, "log10_of_the_rate_per_second": {"r²SCAN": 4.9, "HSE06": 4.3, "DD-PBE0": 4.1, "HISS": 2.2, "HSE06, relaxed": 4.3}, "range_in_decades": 2.7, "H's_rate_over_D's": 1.9}}}, {"hop": "from H on metal to a hydroxyl", "saddles_on_the_way": 1, "H_moves_Å": [2.58], "film's_change": {"furthest_move": "Ga by 0.52 Å", "move_over_0.5_Å": "1 Ga"}, "saddle": {"its_unstable_mode_moves_most": "H", "hydrogen": [{"nearest_O_Å": 1.361, "next_O_Å": 2.52, "between_those_O_Å": 2.96, "nearest_O's_metals": "Ga at 1.86 Å (4 O), In at 2.16 Å (5 O), Zn at 2.45 Å (4 O), In at 2.53 Å (6 O)", "its_metals": "Ga at 1.74 Å (3 O), Zn at 1.90 Å (4 O)", "Bader_charge_e": -0.02}], "atoms_within_3.5_Å_of_the_moving_H_xyz": "H 0.00 0.00 0.00; O 0.97 -0.95 0.12; Ga -1.70 -0.18 0.30; Zn 1.19 1.49 0.09; O -1.29 -0.75 2.03; O -1.77 -1.81 -0.76; In 0.14 -2.45 -1.20; Ga 1.49 -1.99 1.57; O 2.78 0.80 -0.71; O 1.79 1.41 2.00; In 0.03 0.35 3.20; O 0.55 3.14 -0.65", "imaginary_wavenumber_cm⁻¹": 1318}, "end": {"hydrogen_is": "a hydroxyl", "hydrogen": [{"nearest_O_Å": 1.049, "next_O_Å": 1.44, "between_those_O_Å": 2.47, "nearest_O's_metals": "Ga at 1.90 Å (4 O), In at 2.23 Å (5 O), Zn at 2.30 Å (4 O)", "Bader_charge_e": 0.61}], "trapped_electrons": {"of_the_highest_filled_level": "Ga with 3 O has 25% (and gains 0.85 e), In with 5 O has 11% (and gains 0.33 e)", "closest_of_those_metals": "Ga–In at 2.81 Å, against 3.51 in the perfect film"}}, "end_over_the_start_eV": {"r²SCAN": 0.46, "HSE06": 0.38, "DD-PBE0": 0.4, "HISS": 0.53, "HSE06, relaxed": 0.38}, "barrier_eV": {"r²SCAN": 1.64, "HSE06": 1.72, "DD-PBE0": 1.74, "HISS": 1.9, "HSE06, relaxed": 1.71}, "barrier's_range_across_methods": {"eV": 0.26, "percent_of_their_mean": 15}, "zero-point_change_eV": -0.05, "rates": {"100 °C": {"prefactor_THz": 240.0, "log10_of_the_rate_per_second": {"r²SCAN": -7.8, "HSE06": -8.8, "DD-PBE0": -9.2, "HISS": -11.3, "HSE06, relaxed": -8.8}, "range_in_decades": 3.4, "H's_rate_over_D's": 4.1}, "250 °C": {"prefactor_THz": 81.0, "log10_of_the_rate_per_second": {"r²SCAN": -1.9, "HSE06": -2.6, "DD-PBE0": -2.9, "HISS": -4.4, "HSE06, relaxed": -2.6}, "range_in_decades": 2.5, "H's_rate_over_D's": 2.2}, "400 °C": {"prefactor_THz": 56.0, "log10_of_the_rate_per_second": {"r²SCAN": 1.5, "HSE06": 0.9, "DD-PBE0": 0.7, "HISS": -0.5, "HSE06, relaxed": 0.9}, "range_in_decades": 1.9, "H's_rate_over_D's": 1.8}}}, {"hop": "H moves among the metals", "saddles_on_the_way": 1, "H_moves_Å": [4.04], "film's_change": {"furthest_move": "Zn by 1.12 Å", "move_over_0.5_Å": "1 Zn", "bonds_broken": "1 Zn–O"}, "saddle": {"its_unstable_mode_moves_most": "H", "hydrogen": [{"nearest_O_Å": 2.59, "its_metals": "Zn at 1.61 Å (3 O)", "Bader_charge_e": -0.38}], "atoms_within_3.5_Å_of_the_moving_H_xyz": "H 0.00 0.00 0.00; Zn 0.94 0.82 -1.01; O -2.13 1.38 0.53; O 0.60 2.62 -0.26; O 2.66 -0.08 -0.60; In -0.47 2.29 1.55; O -2.54 -1.65 0.06; O 1.28 -2.72 -0.44; Ga 2.57 -1.73 -1.24; O 1.28 1.23 -2.97", "imaginary_wavenumber_cm⁻¹": 195}, "end": {"hydrogen_is": "H on metal", "hydrogen": [{"nearest_O_Å": 2.875, "its_metals": "Zn at 1.56 Å (3 O)", "Bader_charge_e": -0.37}]}, "end_over_the_start_eV": {"r²SCAN": 1.97, "HSE06": 2.08, "DD-PBE0": 2.11, "HISS": 2.31, "HSE06, relaxed": 2.06}, "barrier_eV": {"r²SCAN": 2.19, "HSE06": 2.32, "DD-PBE0": 2.36, "HISS": 2.57, "HSE06, relaxed": 2.3}, "barrier's_range_across_methods": {"eV": 0.38, "percent_of_their_mean": 16}, "zero-point_change_eV": -0.09, "rates": {"100 °C": {"prefactor_THz": 640.0, "log10_of_the_rate_per_second": {"r²SCAN": -14.8, "HSE06": -16.6, "DD-PBE0": -17.1, "HISS": -19.9, "HSE06, relaxed": -16.3}, "range_in_decades": 5.1, "H's_rate_over_D's": 1.5}, "250 °C": {"prefactor_THz": 450.0, "log10_of_the_rate_per_second": {"r²SCAN": -6.5, "HSE06": -7.7, "DD-PBE0": -8.1, "HISS": -10.1, "HSE06, relaxed": -7.5}, "range_in_decades": 3.6, "H's_rate_over_D's": 1.4}, "400 °C": {"prefactor_THz": 380.0, "log10_of_the_rate_per_second": {"r²SCAN": -1.8, "HSE06": -2.8, "DD-PBE0": -3.1, "HISS": -4.7, "HSE06, relaxed": -2.7}, "range_in_decades": 2.8, "H's_rate_over_D's": 1.3}}}]}], "note_on_the_runs": "A run of rough relaxations has up to four, with the time of all and the steps of the longest.", "run_times": ["rough r²SCAN relaxations of a search, in our DFT code, 9 runs (171 atoms): 326 to 707 s each on 8 vCPUs (AMD EPYC).", "rough r²SCAN bands, with their saddles and descents, in our DFT code, 28 runs (171 atoms): 558 to 2,850 s each on 8 vCPUs (AMD EPYC).", "r²SCAN saddle search and single point, in our DFT code, 3 runs (171 atoms): 251 to 366 s each on 8 vCPUs (AMD EPYC).", "single points in HSE06, DD-PBE0, HISS, with the search for lower states, in our DFT code, 6 runs (171 atoms): 40 to 86 s each on one H200.", "HSE06 saddle search and single point, in our DFT code, 3 runs (171 atoms): 32 to 37 s each on one H200.", "r²SCAN relaxation and single point, in our DFT code, 3 runs (171 atoms): 237 to 353 s each on 8 vCPUs (AMD EPYC, Intel Xeon).", "HSE06 relaxation and single point, in our DFT code (171 atoms): 28 s on one H100.", "the whole cell's rough r²SCAN force constants, by finite differences, in our DFT code, 2 runs (171 atoms): 181 to 196 s each on one H200.", "the whole cell's rough r²SCAN force constants, by finite differences, in our DFT code, 2 runs (171 atoms): 214 to 225 s each on one H100.", "HSE06 relaxation and single point, in our DFT code, 2 runs (171 atoms): 22 to 30 s each on one H200."]}